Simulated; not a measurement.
{"series": "Adsorption of MgCp2 on H-ended (100) faces", "what_changes": "the semiconductor", "about": "These values are gathered from the members' own records, and the series may have further members that aren't given here. A pair of members is compared in the methods that have both. The methods disagree on it if two put it in opposite orders, each by more than any stated margin, and it's otherwise too close to tell if one is within that margin. Signs are counted likewise. A percentage is null where the mean size is within the margin. Agreement between methods doesn't show that they're right.", "quantities": [{"quantity": "adsorption energy, in eV", "methods_and_checks": ["Plane-wave PAW DFT, with one adsorbate in a periodic slab's cell. A learned potential proposed the poses, r²SCAN+rVV10 relaxed the best, and the other functionals took its lowest structure, which they relaxed again on metals and left as it was elsewhere, so another form may be lower in them. Each value is for the lowest structure found in which the adsorbate stays whole, counted from the clean slab and the free adsorbate, and is negative for binding. A member that reacted in every start, or in effect in its lowest structure, is missing. Reactions weren't searched for and no barrier was calculated, so a member with no remark on a lower product may be only metastable too. Members can also differ in their cell, as each one's coverage shows, and unlike surfaces in their slab's thickness and in how fully they're ended."], "members": [{"member": "Si(100)-(2×1), with one H on each dimer atom", "note": "0.8 per nm²; no bond to the surface; its class is unchecked against measurements", "r²SCAN+rVV10": -0.48, "rev-vdW-DF2": -0.47, "RPBE-D3": -0.46, "HSE06-D3": -0.62, "ωB97M-V": -0.6}, {"member": "Si₀.₅Ge₀.₅(100)-(2×1), with one H on each dimer atom", "note": "0.8 per nm²; no bond to the surface; its class is unchecked against measurements", "r²SCAN+rVV10": -0.5, "rev-vdW-DF2": -0.47, "RPBE-D3": -0.48, "HSE06-D3": -0.64, "ωB97M-V": -0.62}, {"member": "Ge(100)-(2×1), with one H on each dimer atom", "note": "0.8 per nm²; no bond to the surface; its class is unchecked against measurements", "r²SCAN+rVV10": -0.51, "rev-vdW-DF2": -0.46, "RPBE-D3": -0.49, "HSE06-D3": -0.66, "ωB97M-V": -0.62}], "agreement": {"margin": 0.05, "all methods": {"on_each_member's_sign": {"agree": 3, "disagree": 0}, "on_each_pair's_order": {"agree": 0, "disagree": 0, "too_close_to_tell": 3}}, "rev-vdW-DF2 against r²SCAN+rVV10": {"on_each_member's_sign": {"agree": 3, "disagree": 0}, "on_each_pair's_order": {"agree": 0, "disagree": 0, "too_close_to_tell": 3}, "mean_difference": 0.03, "mean_absolute_difference_as_percent_of_the_mean_size": 6.0, "mean_absolute_difference_in_changes_between_members_as_percent_of_their_mean_size": null}, "RPBE-D3 against r²SCAN+rVV10": {"on_each_member's_sign": {"agree": 3, "disagree": 0}, "on_each_pair's_order": {"agree": 0, "disagree": 0, "too_close_to_tell": 3}, "mean_difference": 0.02, "mean_absolute_difference_as_percent_of_the_mean_size": 4.0, "mean_absolute_difference_in_changes_between_members_as_percent_of_their_mean_size": null}, "HSE06-D3 against r²SCAN+rVV10": {"on_each_member's_sign": {"agree": 3, "disagree": 0}, "on_each_pair's_order": {"agree": 0, "disagree": 0, "too_close_to_tell": 3}, "mean_difference": -0.143, "mean_absolute_difference_as_percent_of_the_mean_size": 28.9, "mean_absolute_difference_in_changes_between_members_as_percent_of_their_mean_size": null}, "ωB97M-V against r²SCAN+rVV10": {"on_each_member's_sign": {"agree": 3, "disagree": 0}, "on_each_pair's_order": {"agree": 0, "disagree": 0, "too_close_to_tell": 3}, "mean_difference": -0.117, "mean_absolute_difference_as_percent_of_the_mean_size": 23.5, "mean_absolute_difference_in_changes_between_members_as_percent_of_their_mean_size": null}}}]}